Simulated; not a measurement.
{"property": "nucleation of a metal on a surface: a small cluster, flat against heaped", "metal": "Ag", "atoms": 6, "substrate": "bare wurtzite ZnO(10-10)", "series": ["Ag clusters on bare wurtzite ZnO(10-10), by the number of atoms", "Clusters of 6 atoms on bare wurtzite ZnO(10-10), by the metal", "Clusters of 6 Ag atoms, by the substrate"], "slab": "The slab was cut from the bulk crystal, with 4 bilayers, of which the lowest 2 are held. Its back is bare and relaxed. Its cell has 128 atoms.", "method": "Plane-wave PAW DFT, with a dipole correction, a 2×2 k-mesh shifted off Γ and 0.03 eV of Gaussian smearing, from which the energies are extrapolated to none. r²SCAN+rVV10 (cutoff 570 eV) chose the structures. PBEsol (510 eV) and rev-vdW-DF2 (510 eV) relaxed those again wherever they give a value, with no wider search. All are on r²SCAN+rVV10's lattice. HSE06+D3(BJ) (510 eV) gives single points on r²SCAN+rVV10's structures. In the DFT code each final energy had a search for lower electronic states with collinear spins, which doesn't try every magnetic order. There is no spin–orbit, zero-point or thermal term, and no vibrations were calculated. The free atom is in each method's lowest state, which needn't be the real atom's.", "search": "The learned potentials PET-MAD-S v1.6.0 and PET-OMat-S v1.0.0 (with D3) and a third one relaxed 490 random, grown and altered starts, and any that split or came within 4.3 Å of its periodic image was dropped. r²SCAN+rVV10 at 450 eV on a 1×1 k-mesh shifted off Γ began to relax 23 of their low structures, and went on with 6, of which 3 had the full settings. A potential also chose some of the relaxations' steps, but every structure here ends on DFT's own forces (at most 0.06 eV/Å, or 0.08 in the other relaxed methods).", "definitions": "A cluster is heaped if an atom sits on top of others, or stands over 1.2 Å above one and clearly further from the slab, so an upright one counts. Any other is called flat, and can be tilted, puckered or even three-dimensional. Either may be a saddle. One under which a bond of the slab has parted counts apart, as reacted. Reactions, alloying and defects weren't searched for. But for their difference, the energies are of the lower of flat and heaped, and a positive binding is a gain.", "known_errors": "This method missed our own marks against measurements. In r²SCAN+rVV10, dimers' binding on metals had a median error of 47% (0.09 eV; always guessing the measured median gives 34%), too strong in 6 of 14, with the right sign in 10 of 11 changes over 0.1 eV. Lone atoms' binding, nearly all on metals, had a median error of 26% (0.53 eV; always guessing the measured median gives 15%), too strong in 21 of 26, with the right sign in 48 of 62 changes over 0.1 eV. Whether the flat cluster of six is the lower gave the observed wetting in 50 of 59 pairs, and wrongly said 'wets' in 9 and 'does not wet' in 0, while guessing that metals alone are wetted gets 50. No nitride, silica or passivated face was among these. A search of twice the effort from another seed, on 25 random pairs of this sort, ended over 0.1 eV lower for 8 of 129 structures and as much higher for 1 (by at most 1.2 eV, or 11% of that one's binding against free atoms). It found 6 forms that the first hadn't, and missed 3. With a denser mesh (and a metal one layer thicker) or a wider sheet, the binding per atom of 12 clusters of four against free atoms moved by at most 0.09 eV (2%). Heaped less flat moved by at most 0.11 eV (10% of its mean size), but for one case whose new search missed the lowest heap, by 2.0 eV.", "energies_eV": {"heaped less flat, for the whole cluster (positive if flat is lower)": {"r²SCAN+rVV10": 0.11, "PBEsol": -0.06, "rev-vdW-DF2": 0.06, "HSE06+D3(BJ)": -0.04}, "binding per atom, against lone adatoms": {"r²SCAN+rVV10": 0.93, "PBEsol": 0.99, "rev-vdW-DF2": 0.85, "HSE06+D3(BJ)": 0.91}, "binding of the last atom, against a lone adatom": {"r²SCAN+rVV10": 1.05, "PBEsol": 1.0, "rev-vdW-DF2": 0.95}, "energy per atom over the bulk metal": {"r²SCAN+rVV10": 0.88, "PBEsol": 0.91, "rev-vdW-DF2": 0.77}, "binding per atom, against free atoms": {"r²SCAN+rVV10": 2.29, "PBEsol": 2.18, "rev-vdW-DF2": 2.0, "HSE06+D3(BJ)": 2.04}, "binding against two clusters, of 4 and 2 atoms": {"r²SCAN+rVV10": 0.55, "PBEsol": 0.6, "rev-vdW-DF2": 0.5, "HSE06+D3(BJ)": 0.49}, "binding against two clusters, of 3 and 3 atoms": {"r²SCAN+rVV10": 1.22, "PBEsol": 1.07, "rev-vdW-DF2": 1.1}}, "agreement_on_the_sign": {"heaped less flat, for the whole cluster (positive if flat is lower)": "the methods disagree", "binding per atom, against lone adatoms": "all 4 methods agree"}, "structures_in_r²SCAN+rVV10": {"surface_cell_ang": [[12.9, 0.0], [0.0, 10.39]], "flat": {"shape": "planar", "raised_atoms": 0, "distances_between_neighbours_ang": [2.7, 2.7, 2.76, 2.76, 2.78, 2.78, 2.88, 2.88, 2.94], "each_atom's_nearest_in_the_slab_ang": ["O 2.32, Zn 2.61", "Zn 2.77, O 2.84, Zn 2.84, O 2.86", "O 2.41, Zn 2.66", "O 2.32, Zn 2.61", "Zn 2.76, Zn 2.84, O 2.84, O 2.85", "O 2.64, Zn 2.67"], "heights_over_the_clean_slab's_highest_atom_but_H_ang": [1.73, 1.95, 1.8, 1.73, 1.95, 2.01], "largest_move_of_a_slab_atom_but_H_ang": 0.53, "bader_charge_e": 0.53, "atoms'_Hirshfeld_moments_muB": [0.0, 0.0, 0.0, 0.0, 0.0, 0.0], "moment_of_the_cell_muB": 0.0, "highest_filled_and_lowest_empty_level_on_the_mesh_from_the_vacuum_eV": [-4.8, -3.89], "binding_within_the_cluster_lifted_off_and_frozen_eV": 9.15, "binding_of_that_frozen_cluster_to_the_slab_eV": 4.58, "distance_to_its_periodic_image_ang": 5.6, "atoms_from_its_middle_ang": ["Ag -2.70 -1.66 -0.13", "Ag -1.47 0.80 0.09", "Ag 0.00 -1.56 -0.06", "Ag 2.70 -1.66 -0.13", "Ag 1.47 0.80 0.09", "Ag 0.00 3.28 0.15"], "nearest_slab_atoms_ang": ["O -3.23 -3.21 -1.77", "O 3.22 -3.21 -1.77", "O 0.00 -3.27 -1.76", "Zn 3.15 0.11 -1.99", "Zn -3.15 0.11 -2.00", "O 0.00 1.88 -2.09", "Zn 0.00 0.01 -2.21", "Zn 0.00 5.18 -1.72", "O 3.18 1.99 -1.85", "O -3.19 1.99 -1.86", "Zn -1.58 -2.66 -2.74", "Zn 1.58 -2.66 -2.74", "O -1.64 -0.70 -2.96", "O 1.63 -0.70 -2.96", "Zn -1.63 2.62 -2.77", "Zn 1.63 2.62 -2.77"]}, "heaped": {"shape": "three-dimensional", "raised_atoms": 1, "distances_between_neighbours_ang": [2.65, 2.65, 2.72, 2.72, 2.73, 2.73, 2.77, 2.82, 2.83], "each_atom's_nearest_in_the_slab_ang": ["O 2.41, Zn 2.63", "O 3.45", "O 2.41, Zn 2.62", "O 2.41, Zn 2.67", "O 2.41, Zn 2.66", "Zn 2.69"], "heights_over_the_clean_slab's_highest_atom_but_H_ang": [2.0, 3.33, 2.01, 1.68, 1.68, 2.64], "largest_move_of_a_slab_atom_but_H_ang": 0.36, "bader_charge_e": 0.44, "atoms'_Hirshfeld_moments_muB": [0.0, 0.0, 0.0, 0.0, 0.0, 0.0], "moment_of_the_cell_muB": 0.0, "highest_filled_and_lowest_empty_level_on_the_mesh_from_the_vacuum_eV": [-4.73, -3.99], "binding_within_the_cluster_lifted_off_and_frozen_eV": 8.97, "binding_of_that_frozen_cluster_to_the_slab_eV": 4.65, "distance_to_its_periodic_image_ang": 7.0, "atoms_from_its_middle_ang": ["Ag 2.08 0.99 -0.22", "Ag 0.00 2.17 1.10", "Ag -2.08 0.99 -0.21", "Ag 2.19 -1.81 -0.55", "Ag -2.19 -1.82 -0.54", "Ag 0.00 -0.52 0.41"], "nearest_slab_atoms_ang": ["O -3.17 -3.31 -2.15", "O -3.19 1.81 -2.19", "O 3.21 1.81 -2.19", "O 3.19 -3.31 -2.15", "Zn -3.16 -0.11 -2.34", "Zn 3.18 -0.11 -2.34", "Zn 0.01 -0.12 -2.25", "Zn 1.58 -2.73 -3.14", "Zn -1.56 -2.72 -3.14", "O 1.59 -0.77 -3.28", "O -1.56 -0.77 -3.27", "O 0.01 1.78 -2.32", "O 0.01 -3.40 -2.23", "Zn 1.62 2.40 -3.11", "Zn -1.60 2.40 -3.11"]}}, "states_in_HSE06+D3(BJ)": {"flat": {"moment_of_the_cell_muB": 0.0, "highest_filled_and_lowest_empty_level_on_the_mesh_from_the_vacuum_eV": [-4.82, -3.51]}, "heaped": {"moment_of_the_cell_muB": 0.0, "highest_filled_and_lowest_empty_level_on_the_mesh_from_the_vacuum_eV": [-4.75, -3.56]}, "clean slab": {"band_edges_from_the_vacuum_on_a_2x2_mesh_through_Gamma_eV": [-6.7, -4.17]}, "D3's_part_of_heaped_less_flat_which_can_jump_with_coordination_eV": 0.25}, "lone_adatom": {"binding_against_the_free_atom_eV": {"r²SCAN+rVV10": 1.36, "PBEsol": 1.19, "rev-vdW-DF2": 1.15, "HSE06+D3(BJ)": 1.13}, "in_r²SCAN+rVV10": {"each_atom's_nearest_in_the_slab_ang": ["O 2.23"], "heights_over_the_clean_slab's_highest_atom_but_H_ang": [1.69], "largest_move_of_a_slab_atom_but_H_ang": 0.33, "bader_charge_e": 0.18, "atoms'_Hirshfeld_moments_muB": [0.5], "moment_of_the_cell_muB": 1.0, "highest_filled_and_lowest_empty_level_on_the_mesh_from_the_vacuum_eV": [-4.9, -4.19]}}, "free_atom's_unpaired_electrons": {"r²SCAN+rVV10": 1.0, "PBEsol": 1.0, "rev-vdW-DF2": 1.0, "HSE06+D3(BJ)": 1.0}, "bulk_metal_cohesive_energy_eV": {"r²SCAN+rVV10": 3.17, "PBEsol": 3.09, "rev-vdW-DF2": 2.77}, "clean_slab_in_r²SCAN+rVV10": {"band_edges_from_the_vacuum_on_a_2x2_mesh_through_Gamma_eV": [-5.91, -4.65]}, "other_runs": "Those of the lone adatom, the clean slab and the other references are in this pair's record of two atoms, and each smaller cluster's in its own.", "run_times": ["relaxations with a learned potential, and not DFT, 5 runs (134 atoms): 1 to 20 s each on one shared H100.", "search for a cluster's structures on the learned potential PET-MAD-S v1.6.0 (134 atoms): 560 s on 8 vCPUs (Intel Xeon).", "search for a cluster's structures on the learned potential PET-OMat-S v1.0.0 (134 atoms): 540 s on 8 vCPUs (AMD EPYC).", "r²SCAN+rVV10 points of a first look at a cluster, in the DFT code, 12 runs (134 atoms): 131 to 384 s each on 8 vCPUs (AMD EPYC, AMD EPYC 9755, Intel Xeon).", "r²SCAN+rVV10 points of a first look at a cluster (first steps chosen on PET-MAD-S v1.6.0, corrected to them), in the DFT code, 6 runs (134 atoms): 217 to 835 s each on 8 vCPUs (AMD EPYC 9755, Intel Xeon).", "r²SCAN+rVV10 points of a first look at a cluster (first steps chosen on PET-OMat-S v1.0.0, corrected to them), in the DFT code, 5 runs (134 atoms): 271 to 865 s each on 8 vCPUs (AMD EPYC, AMD EPYC 9755).", "r²SCAN+rVV10 points that relax a cluster (first steps chosen on PET-MAD-S v1.6.0, corrected to them), in the DFT code, 3 runs (134 atoms): 55 to 142 s each on 8 vCPUs (AMD EPYC, Intel Xeon).", "r²SCAN+rVV10 points that relax a cluster, in the DFT code, 2 runs (134 atoms): 127 to 152 s each on 8 vCPUs (AMD EPYC, Intel Xeon).", "r²SCAN+rVV10 points that relax a cluster (first steps chosen on PET-OMat-S v1.0.0, corrected to them), in the DFT code (134 atoms): 151 s on 8 vCPUs (AMD EPYC).", "r²SCAN+rVV10 points that relax a cluster, with the search for lower states (first steps chosen on PET-MAD-S v1.6.0, corrected to them), in the DFT code, 2 runs (134 atoms): 777 to 904 s each on 16 vCPUs (Intel Xeon 6975P-C).", "r²SCAN+rVV10 points that relax a cluster, with the search for lower states, in the DFT code (134 atoms): 2,499 s on 16 vCPUs (Intel Xeon).", "PBEsol points that relax a cluster, with the search for lower states (first steps chosen on PET-MAD-S v1.6.0, corrected to them), in the DFT code (134 atoms): 278 s on 16 vCPUs (AMD EPYC).", "rev-vdW-DF2 points that relax a cluster, with the search for lower states (first steps chosen on PET-MAD-S v1.6.0, corrected to them), in the DFT code (134 atoms): 367 s on 16 vCPUs (Intel Xeon 6975P-C).", "HSE06+D3(BJ) single point of a cluster on its slab, with the search for lower states, in the DFT code, 2 runs (134 atoms): 1,817 to 2,027 s each on 32 vCPUs (AMD EPYC).", "r²SCAN+rVV10 single points of a cluster lifted off its slab, with the search for lower states, in the DFT code, 2 runs (6 atoms): 47 to 57 s each on 8 vCPUs (AMD EPYC 9755).", "PBEsol points that relax a cluster, with the search for lower states, in the DFT code (134 atoms): 822 s on 16 vCPUs (Intel Xeon).", "rev-vdW-DF2 points that relax a cluster, with the search for lower states, in the DFT code (134 atoms): 560 s on 16 vCPUs (AMD EPYC 9755)."]}